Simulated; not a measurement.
{"material": "P6₃mc CdBr₂(0001) [4H polytype] on F-43m ZnS(110)", "family": "junctions of semiconductors and insulators", "design": {"substrate": "ZnS", "film": "CdBr2", "fit": 1}, "method": "One abrupt interface between two stoichiometric slabs in vacuum, at 0 K, with the film strained to the substrate. Indices are on the axes of each space group's standard setting. Each crystal was relaxed beforehand in r²SCAN+rVV10 in VASP. The learned potential PET-MAD ranked its faces and endings, and with D3 chose the arrangement, and but for magnetic metals and some other magnets set the film's thinning and inner displacements and each slab's far face, which DFT holds as they are. r²SCAN+rVV10 in our DFT code (PAW, 480 eV, dipole correction) relaxed up to 6 Å on each side of the interface, and the same atoms of each slab alone, for up to three pairs of endings. The values are those of the pair with the highest work of separation less the cost of its two cuts, which is the potential's less what the bare slabs gain in DFT. Band edges are those of the unstrained bulk crystals in HSE06, plus any spin–orbit shift from r²SCAN in VASP, lined up by the atoms' potentials in each slab's middle, and followed to the interface along any field there.", "check_against_measurements": {"summary": "The valence offsets were compared with published measurements on 103 pairs, whatever face was measured, and the conduction offsets on 40, many of them derived from measured gaps. They were 0.91 and 0.93 eV off (root mean square). Half of the valence offsets were within 0.38 eV, but 19 missed by over 1 eV, and the worst by 3.9 eV. Sorted afterwards, those with a face that is said to be made neutral by a partly filled plane, or with a warning of a field, did no better than predicting no change, and those with a gap of over 6 eV were about 1.2 eV off. The work and the dipole are unchecked. About a fifth of the library was added after this comparison: most of its magnets, ordered alloys and semimetals, every crystal of over 24 atoms, and those with Pr, Nd or a noble gas.", "properties": {"valence offset": {"bar": "missed, with a mean error in a change of 0.92 eV, against a bar of 0.35 and 1.76 for predicting no change", "least_change_taken_as_resolved": "0.95 eV"}, "conduction offset": {"bar": "missed, with a mean error in a change of 0.70 eV, against a bar of 0.35 and 1.42 for predicting no change", "least_change_taken_as_resolved": "0.95 eV"}}}, "known_limit": "Our DFT code often warns that a k-mesh, which is shifted off Γ, lacks the crystal's symmetry. For 107 bulk crystals with that warning, the HSE06 gaps were within 0.1 eV of VASP's. Its effect on the slabs is untested.", "warnings": ["Nothing tests how far the two crystals would react in time, or whether this interface could be grown. Other faces, endings or oxygen contents can give very different values."], "substrate": {"formula": "ZnS", "space_group": "F-43m", "lattice_lengths_A": [5.37, 5.37, 5.37], "face": "(110)", "cells_in_the_ending": 1, "outer_planes_before_relaxing": "ZnS, ZnS at 1.9 Å", "on_the_relaxed_bare_face": "each element's outermost atom lies at a depth of 0.0 Å for S and 0.6 Å for Zn", "hse06_gap_eV": 3.4, "r2scan_rvv10_gap_without_spin_orbit_coupling_eV": 2.7, "spin_orbit_coupling_included": true, "bare_ionisation_energy_eV": 6.79, "bare_electron_affinity_eV": 3.39}, "film": {"formula": "CdBr2", "space_group": "P6_3mc", "lattice_lengths_A": [3.99, 3.99, 12.612], "face": "(0001)", "cells_in_the_ending": 1, "outer_planes_before_relaxing": "Br, Cd at 1.6 Å", "on_the_relaxed_bare_face": "each element's outermost atom lies at a depth of 0.0 Å for Br and 1.6 Å for Cd", "note": "The lattice lengths are the unstrained crystal's, and the bare levels the strained film's.", "hse06_gap_eV": 3.89, "r2scan_rvv10_gap_without_spin_orbit_coupling_eV": 3.42, "spin_orbit_coupling_included": true, "bare_ionisation_energy_eV": 7.82, "bare_electron_affinity_eV": 3.93}, "fit": "6 cells of CdBr₂(0001) on 4 of ZnS(110), with [11-20] along [1-10], in 81.6 Å² and 152 atoms; the film is strained by +3.6% and −4.8% in the plane and +1.3% along its normal", "values": {"valence_offset_eV": -1.11, "conduction_offset_eV": -0.63, "work_of_separation_J_per_m2": 0.18, "shortest_distance_across_A": 3.48, "interface_dipole_eV": -0.09, "alignment": "staggered (type II), with the lower conduction edge in CdBr₂ and the higher valence edge in ZnS"}, "standard_errors": {}, "definitions": {"valence_offset_eV": "The film's valence edge less the substrate's.", "conduction_offset_eV": "The film's conduction edge less the substrate's.", "work_of_separation_J_per_m2": "The energy to part the interface into two relaxed slabs, with the film still strained.", "shortest_distance_across_A": "The shortest distance between an atom of the substrate and one of the film.", "interface_dipole_eV": "How far joining raises the film's levels against the substrate's, from where a common vacuum level puts them."}, "search": ["the learned potential PET-MAD, with D3's dispersion, relaxed 32 placings, and has a work of separation of 0.20 J/m² for this one", "ZnS ends, before relaxing and in one cell of its face, in ZnS, ZnS at 1.9 Å", "CdBr₂ ends, before relaxing and in one cell of its face, in Br, Cd at 1.6 Å", "this CdBr₂ is the 4H polytype, with four planes of anions to a repeat"], "other_endings": [], "bonding": "shortest distance across 3.48 Å (Br–S, the film's atom first); contacts within 1.17 times their covalent radii and 0.7 Å of both atoms' shortest: none", "structure": {"cell_A": [[3.798, 0.0, 0.0], [0.0, 21.482, 0.0], [0.0, 0.0, 56.0]], "symbols": "Zn S Zn S Zn S Zn S Zn S Zn S Zn S Zn S Zn S Zn S Zn S Zn S Zn S Zn S Zn S Zn S Zn S Zn S Zn S Zn S Zn S Zn S Zn S Zn S Zn S Zn S Zn S Zn S Zn S Zn S Zn S Zn S Zn S Zn S Zn S Zn S Zn S Zn S Zn S Zn S Br Cd Br Br Cd Br Br Cd Br Br Cd Br Br Cd Br Br Cd Br Br Cd Br Br Cd Br Br Cd Br Br Cd Br Br Cd Br Br Cd Br Br Cd Br Br Cd Br Br Cd Br Br Cd Br Br Cd Br Br Cd Br Br Cd Br Br Cd Br Br Cd Br Br Cd Br Br Cd Br Br Cd Br", "substrate_atoms": 80, "positions_from_the_learned_potential_A": [[1.9, 3.07, 7.22], [3.8, 4.12, 6.65], [0.0, 21.48, 8.59], [1.9, 1.34, 8.69], [1.9, 2.7, 10.6], [0.0, 4.05, 10.55], [3.8, 5.37, 12.47], [1.9, 1.34, 12.47], [1.9, 2.69, 14.37], [3.8, 4.03, 14.37], [0.0, 0.0, 16.27], [1.9, 1.34, 16.27], [1.9, 2.69, 18.17], [0.0, 4.03, 18.17], [3.79, 0.01, 20.05], [1.89, 1.36, 20.07], [1.86, 2.68, 22.03], [3.77, 4.03, 21.95], [3.73, 0.37, 23.44], [1.83, 1.44, 23.96], [1.9, 8.44, 7.22], [3.8, 9.49, 6.65], [0.0, 5.37, 8.59], [1.9, 6.71, 8.69], [1.9, 8.07, 10.6], [0.0, 9.42, 10.55], [3.8, 10.74, 12.47], [1.9, 6.71, 12.47], [1.9, 8.06, 14.37], [3.8, 9.4, 14.37], [0.0, 5.37, 16.27], [1.9, 6.71, 16.27], [1.9, 8.06, 18.17], [0.0, 9.4, 18.17], [3.79, 5.38, 20.05], [1.9, 6.73, 20.08], [1.91, 8.04, 22.05], [0.02, 9.39, 21.95], [3.79, 5.73, 23.46], [1.89, 6.8, 23.99], [1.9, 13.81, 7.22], [3.8, 14.86, 6.65], [0.0, 10.74, 8.59], [1.9, 12.08, 8.69], [1.9, 13.44, 10.6], [0.0, 14.79, 10.55], [3.8, 16.11, 12.47], [1.9, 12.08, 12.47], [1.9, 13.43, 14.37], [3.8, 14.77, 14.37], [0.0, 10.74, 16.27], [1.9, 12.08, 16.27], [1.9, 13.43, 18.17], [0.0, 14.77, 18.17], [0.01, 10.75, 20.05], [1.91, 12.1, 20.07], [1.93, 13.42, 22.03], [0.03, 14.77, 21.94], [0.06, 11.11, 23.44], [1.96, 12.18, 23.96], [1.9, 19.18, 7.22], [3.8, 20.23, 6.65], [0.0, 16.11, 8.59], [1.9, 17.45, 8.69], [1.9, 18.81, 10.6], [0.0, 20.16, 10.55], [3.8, 0.0, 12.47], [1.9, 17.45, 12.47], [1.9, 18.8, 14.37], [3.8, 20.14, 14.37], [0.0, 16.11, 16.27], [1.9, 17.45, 16.27], [1.9, 18.8, 18.17], [0.0, 20.14, 18.17], [0.0, 16.13, 20.05], [1.9, 17.47, 20.08], [1.88, 18.78, 22.05], [3.78, 20.13, 21.95], [0.0, 16.47, 23.46], [1.9, 17.54, 23.99], [0.98, 14.31, 49.35], [2.88, 13.1, 47.77], [0.99, 11.89, 46.19], [2.88, 13.22, 43.05], [0.98, 14.42, 41.46], [0.98, 12.04, 39.87], [0.99, 14.4, 36.66], [2.89, 13.2, 35.07], [0.99, 12.0, 33.48], [2.85, 13.35, 30.36], [0.97, 14.52, 28.75], [0.91, 12.12, 27.27], [2.88, 17.89, 49.35], [0.98, 16.68, 47.77], [2.88, 15.47, 46.19], [0.98, 16.8, 43.05], [2.88, 18.0, 41.46], [2.88, 15.62, 39.87], [2.89, 17.98, 36.66], [0.99, 16.78, 35.07], [2.89, 15.58, 33.48], [0.99, 16.91, 30.25], [2.88, 18.1, 28.67], [2.89, 15.69, 27.12], [0.98, 21.47, 49.35], [2.88, 20.26, 47.77], [0.99, 19.05, 46.19], [2.88, 20.38, 43.05], [0.98, 0.1, 41.46], [0.98, 19.2, 39.87], [0.99, 0.08, 36.66], [2.89, 20.36, 35.07], [0.99, 19.16, 33.48], [2.91, 20.42, 30.36], [1.03, 0.2, 28.85], [0.98, 19.36, 27.15], [2.88, 3.56, 49.35], [0.98, 2.36, 47.77], [2.88, 1.15, 46.19], [0.98, 2.48, 43.05], [2.88, 3.68, 41.46], [2.88, 1.3, 39.87], [2.89, 3.66, 36.66], [0.99, 2.46, 35.07], [2.89, 1.26, 33.48], [1.02, 2.61, 30.36], [2.91, 3.77, 28.75], [2.96, 1.38, 27.27], [0.98, 7.15, 49.35], [2.88, 5.94, 47.77], [0.99, 4.73, 46.19], [2.88, 6.06, 43.05], [0.98, 7.26, 41.46], [0.98, 4.88, 39.87], [0.99, 7.24, 36.66], [2.89, 6.04, 35.07], [0.99, 4.84, 33.48], [2.89, 6.16, 30.25], [1.0, 7.36, 28.67], [0.98, 4.94, 27.12], [2.88, 10.73, 49.35], [0.98, 9.52, 47.77], [2.88, 8.31, 46.19], [0.98, 9.64, 43.05], [2.88, 10.84, 41.46], [2.88, 8.46, 39.87], [2.89, 10.82, 36.66], [0.99, 9.62, 35.07], [2.89, 8.42, 33.48], [0.97, 9.68, 30.36], [2.85, 10.94, 28.86], [2.9, 8.62, 27.15]], "relaxed_positions_A": [[1.9, 3.07, 7.22], [3.8, 4.12, 6.65], [0.0, 21.48, 8.59], [1.9, 1.34, 8.69], [1.9, 2.7, 10.6], [0.0, 4.05, 10.55], [3.8, 5.37, 12.47], [1.9, 1.34, 12.47], [1.9, 2.69, 14.37], [3.8, 4.03, 14.37], [0.0, 0.0, 16.27], [1.9, 1.34, 16.27], [1.9, 2.69, 18.17], [0.0, 4.03, 18.17], [3.79, 0.01, 20.05], [1.89, 1.36, 20.08], [1.86, 2.68, 22.03], [3.77, 4.03, 21.95], [3.73, 0.36, 23.44], [1.83, 1.44, 23.97], [1.9, 8.44, 7.22], [3.8, 9.49, 6.65], [0.0, 5.37, 8.59], [1.9, 6.71, 8.69], [1.9, 8.07, 10.6], [0.0, 9.42, 10.55], [3.8, 10.74, 12.47], [1.9, 6.71, 12.47], [1.9, 8.06, 14.37], [3.8, 9.4, 14.37], [0.0, 5.37, 16.27], [1.9, 6.71, 16.27], [1.9, 8.06, 18.17], [0.0, 9.4, 18.17], [3.79, 5.39, 20.04], [1.9, 6.73, 20.08], [1.91, 8.04, 22.05], [0.02, 9.39, 21.95], [3.79, 5.72, 23.47], [1.89, 6.8, 24.0], [1.9, 13.81, 7.22], [3.8, 14.86, 6.65], [0.0, 10.74, 8.59], [1.9, 12.08, 8.69], [1.9, 13.44, 10.6], [0.0, 14.79, 10.55], [3.8, 16.11, 12.47], [1.9, 12.08, 12.47], [1.9, 13.43, 14.37], [3.8, 14.77, 14.37], [0.0, 10.74, 16.27], [1.9, 12.08, 16.27], [1.9, 13.43, 18.17], [0.0, 14.77, 18.17], [0.01, 10.75, 20.04], [1.91, 12.1, 20.08], [1.93, 13.42, 22.03], [0.03, 14.77, 21.95], [0.07, 11.11, 23.44], [1.97, 12.18, 23.96], [1.9, 19.18, 7.22], [3.8, 20.23, 6.65], [0.0, 16.11, 8.59], [1.9, 17.45, 8.69], [1.9, 18.81, 10.6], [0.0, 20.16, 10.55], [3.8, 0.0, 12.47], [1.9, 17.45, 12.47], [1.9, 18.8, 14.37], [3.8, 20.14, 14.37], [0.0, 16.11, 16.27], [1.9, 17.45, 16.27], [1.9, 18.8, 18.17], [0.0, 20.14, 18.17], [0.0, 16.13, 20.04], [1.9, 17.47, 20.09], [1.88, 18.78, 22.05], [3.78, 20.13, 21.95], [0.0, 16.46, 23.47], [1.9, 17.54, 24.0], [0.98, 14.29, 49.35], [2.88, 13.09, 47.77], [0.99, 11.88, 46.2], [2.88, 13.21, 43.05], [0.98, 14.41, 41.46], [0.98, 12.03, 39.88], [0.99, 14.39, 36.66], [2.89, 13.19, 35.07], [0.99, 11.99, 33.49], [2.85, 13.35, 30.37], [0.97, 14.52, 28.75], [0.91, 12.13, 27.28], [2.88, 17.87, 49.35], [0.98, 16.67, 47.77], [2.88, 15.46, 46.2], [0.98, 16.79, 43.05], [2.88, 17.99, 41.46], [2.88, 15.61, 39.88], [2.89, 17.97, 36.66], [0.99, 16.77, 35.07], [2.89, 15.57, 33.49], [0.99, 16.91, 30.26], [2.88, 18.1, 28.66], [2.9, 15.7, 27.12], [0.98, 21.46, 49.35], [2.88, 20.25, 47.77], [0.99, 19.04, 46.2], [2.88, 20.37, 43.05], [0.98, 0.09, 41.46], [0.98, 19.19, 39.88], [0.99, 0.07, 36.66], [2.89, 20.35, 35.07], [0.99, 19.15, 33.49], [2.91, 20.42, 30.37], [1.03, 0.2, 28.85], [0.98, 19.37, 27.15], [2.88, 3.55, 49.35], [0.98, 2.35, 47.77], [2.88, 1.14, 46.2], [0.98, 2.47, 43.05], [2.88, 3.67, 41.46], [2.88, 1.29, 39.88], [2.89, 3.65, 36.66], [0.99, 2.45, 35.07], [2.89, 1.25, 33.49], [1.02, 2.6, 30.37], [2.9, 3.77, 28.76], [2.96, 1.38, 27.27], [0.98, 7.13, 49.35], [2.88, 5.93, 47.77], [0.99, 4.72, 46.2], [2.88, 6.05, 43.05], [0.98, 7.25, 41.46], [0.98, 4.87, 39.88], [0.99, 7.23, 36.66], [2.89, 6.03, 35.07], [0.99, 4.83, 33.49], [2.89, 6.16, 30.26], [0.99, 7.36, 28.66], [0.98, 4.95, 27.13], [2.88, 10.71, 49.35], [0.98, 9.51, 47.77], [2.88, 8.3, 46.2], [0.98, 9.63, 43.05], [2.88, 10.83, 41.46], [2.88, 8.45, 39.88], [2.89, 10.81, 36.66], [0.99, 9.61, 35.07], [2.89, 8.41, 33.49], [0.97, 9.67, 30.37], [2.84, 10.94, 28.86], [2.9, 8.63, 27.15]], "largest_force_eV_per_A": 0.011}, "run_times": ["structure search with the learned potential PET-MAD and D3 (152 atoms): 188 s on 16 vCPUs (AMD EPYC).", "r²SCAN+rVV10 potentials and edges of a bulk crystal in our DFT code, 2 runs (2 to 6 atoms): 4 to 5 s each on 16 vCPUs (AMD EPYC).", "HSE06 band edges of a bulk crystal in our DFT code, 2 runs (2 to 6 atoms): 9 s each on 16 vCPUs (AMD EPYC, Intel Xeon).", "r²SCAN+rVV10 relaxation of a slab in our DFT code, 3 runs (72 to 152 atoms): 46 to 377 s each on 16 vCPUs (AMD EPYC, Intel Xeon).", "r²SCAN+rVV10 single point of a slab in our DFT code, 3 runs (72 to 152 atoms): 50 to 225 s each on 16 vCPUs (AMD EPYC)."]}